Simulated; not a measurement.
{"series": "Local modes of B_Si–v_O in α-quartz SiO₂, by charge", "what_changes": "the charge", "about": "These values are gathered from the members' own records, and the series may have further members that aren't given here. A pair of members is compared in the methods that have both. The methods disagree on it if two put it in opposite orders, each by more than any stated margin, and it's otherwise too close to tell if one is within that margin. Signs are counted likewise. A percentage is null where the mean size is within the margin. Agreement between methods doesn't show that they're right.", "quantities": [{"quantity": "the harmonic wavenumber of the highest local vibrational mode of the defect's light atoms and their neighbours, in cm⁻¹", "methods_and_checks": ["Plane-wave PAW DFT in VASP, by finite displacements, in cells of 64 to 224 sites. Each method relaxes the defect itself, on one fixed lattice. A mode counts as local only outside the host's phonon bands, so a defect with none may still vibrate faster than one whose mode lies in a gap between them. Another method's value is for the mode that is highest in r²SCAN, though it may not be that method's own highest. It's r²SCAN's value times their ratio, which may be from a smaller cell or fewer k-points. A small v is a vacancy. For modes of heavier atoms, r²SCAN passed a check against 45 measured lines in semiconductors, with none in an oxide. It found no mode for one. Its harmonic values of the rest were 2.0% off on average and 9% at worst, and its changes between defects in one host were 8% off, with the right sign in 269 of the 270 that were over 3%. HSE06 was about 2% off, and PBEsol and RPBE 3 to 4% too low."], "members": [{"member": "0", "note": "In r²SCAN it lies 11% above the host's phonon bands. The light atom with the largest share is B (52%), which is nearest to O at 1.36 Å and O at 1.37 Å.", "r²SCAN": 1363.0, "HSE06": 1387.0, "PBEsol": 1352.0, "RPBE": 1328.0}, {"member": "+1", "note": "In r²SCAN it lies 13% above the host's phonon bands. The light atom with the largest share is B (50%), which is nearest to O at 1.36 Å and O at 1.37 Å.", "r²SCAN": 1380.0, "HSE06": 1408.0, "PBEsol": 1369.0, "RPBE": 1344.0}], "agreement": {"margin": 10.0, "all methods": {"on_each_member's_sign": {"agree": 2, "disagree": 0}, "on_each_pair's_order": {"agree": 1, "disagree": 0}}, "HSE06 against r²SCAN": {"on_each_member's_sign": {"agree": 2, "disagree": 0}, "on_each_pair's_order": {"agree": 1, "disagree": 0}, "mean_difference": 26.0, "mean_absolute_difference_as_percent_of_the_mean_size": 1.9, "mean_absolute_difference_in_changes_between_members_as_percent_of_their_mean_size": 23.5}, "PBEsol against r²SCAN": {"on_each_member's_sign": {"agree": 2, "disagree": 0}, "on_each_pair's_order": {"agree": 1, "disagree": 0}, "mean_difference": -11.0, "mean_absolute_difference_as_percent_of_the_mean_size": 0.8, "mean_absolute_difference_in_changes_between_members_as_percent_of_their_mean_size": 0.0}, "RPBE against r²SCAN": {"on_each_member's_sign": {"agree": 2, "disagree": 0}, "on_each_pair's_order": {"agree": 1, "disagree": 0}, "mean_difference": -35.5, "mean_absolute_difference_as_percent_of_the_mean_size": 2.6, "mean_absolute_difference_in_changes_between_members_as_percent_of_their_mean_size": 5.9}}}]}